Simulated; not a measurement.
{"property": "ideal shear strength", "host": "Pt2Si", "host_structure": "ThH2-type", "load": "shear on (0 1 0) along [1 0 0]", "series": ["Ideal strengths of ThH2-type Pt2Si", "The ideal strength of ThH2-type crystals in shear on (0 1 0) along [1 0 0]"], "definition": "The crystal's (0 1 0) planes, whose normal is z, are sheared evenly towards [1 0 0], which is x, with its atoms and the other five stresses relaxed. The ideal strength is the first peak of the true stress against the engineering strain, along a path that keeps the cell's periodicity and the symmetry that the load leaves. It is an upper bound for a crystal with no defects, and real ones usually fail far below it.", "method": "r²SCAN, PBEsol and RPBE each relaxed the crystal and followed its own path, in VASP 6.6.1 (a patched build), in a cell of 3 atoms with 3,375 k-points and Methfessel–Paxton smearing of 0.2 eV. All values are from plane waves to 600 eV and the PAW datasets Pt_sv_GW and Si. Stresses were corrected for the basis's Pulay stress. An optimiser of ours relaxed whatever the load's symmetry leaves free, until what was left should change the stress by about 1% or 0.02 GPa, though a point, even the peak, can be some 6% high where the crystal is about to give way. The highest point was then nudged, within that symmetry, and relaxed again more tightly. A fall of under 2% or 0.12 GPa isn't counted as a peak. The peak is the highest calculated point, so its strain can be off by half a step, and its stress can be about 2% low. The runs had no spin, and at the highest stress a start from parallel moments found no lower state. r²SCAN's path was tested near its highest stress, and further back if it was unstable there. The test took the phonons by finite displacements (Phonopy), at the 8 wavevectors of a supercell of 24 atoms with 160 k-points, and long waves in every direction from the elastic constants under that stress. It misses instabilities at other wavevectors, and any that has healed by that strain. Wavevectors are in the conventional cell's reciprocal vectors. There is no spin–orbit coupling, zero-point motion or temperature.", "known_errors": "On the cases calculated so far, the main method missed its check against published measurements, most of them taken from abstracts or at second hand: a crystal's lowest limit in shear differed from the stress at an indenter's first pop-in by 38% (1.9 GPa) at the median of 22 crystals, and was the higher in 12, and the order was right in 83% of the pairs whose measurements differ by over 30%. In a sample of cases, a finer k-mesh with less smearing moved most peaks by under 1%, but several metals' by up to 7%. Where a curve pauses, the mesh can also decide whether that pause counts as the first peak, and so change the value severalfold. Single points in a second code, our DFT code, on the same structures gave most peak stresses within 2%, and all over 1 GPa within 6%. A metal's first slope is less certain than its peak. ", "peak_stress_GPa": {"r2SCAN": 6.64, "PBEsol": 6.49, "RPBE": 5.64}, "agreement": "The methods span 1 GPa, or 16% of their mean size.", "strain_at_the_peak_percent": {"r2SCAN": 3.9, "PBEsol": 3.9, "RPBE": 3.9}, "how_the_path_ends": {"r2SCAN, PBEsol and RPBE": "The stress falls steeply or the crystal gives way between the peak and a strain of 4.4%."}, "earlier_instability": "In r²SCAN no tested phonon or long wave is clearly unstable at a strain of 3.9%, where the stress is 100% of its highest.", "peak_stress_over_modulus_under_this_load_r2SCAN": 0.038, "unstrained_crystal": {"space_group": "I4/mmm (139)", "conventional_cell_to_which_the_indices_refer": {"r2SCAN": {"a_ang": 3.943, "c_ang": 5.959}, "PBEsol": {"a_ang": 3.93, "c_ang": 5.944}, "RPBE": {"a_ang": 3.989, "c_ang": 6.048}}, "modulus_under_this_load_from_the_elastic_constants_r2SCAN_GPa": 174, "the_same_from_a_parabola_through_the_path's_first_three_points_r2SCAN_GPa": 173, "structure_r2SCAN": {"cell_ang": [[-1.972, -2.979, 1.972], [1.972, -2.979, -1.972], [1.972, 2.979, 1.972]], "atoms_ang": ["Pt 0.000 -1.490 1.972", "Pt 1.972 -1.490 0.000", "Si 0.000 0.000 0.000"]}}, "path_r2SCAN": {"columns": ["strain_percent", "stress_GPa", "energy_meV_per_atom", "volume_change_percent", "strain_along_z_percent", "the_Pt–Pt_bond_that_stretches_most_ang"], "rows": ["0.0 | 0.0 | 0.0 | 0.0 | 0.0 | 2.788", "1.4 | 2.42 | 1.6 | 0.0 | 0.1 | 2.808", "2.4 | 4.23 | 5.0 | 0.0 | 0.2 | 2.825", "3.0 | 5.15 | 7.4 | 0.1 | 0.2 | 2.833", "3.5 | 6.02 | 10.2 | 0.1 | 0.3 | 2.841", "3.9 | 6.64 | 12.9 | 0.1 | 0.4 | 2.849"]}, "tests_of_stability_r2SCAN": {"columns": ["strain_percent", "lowest_phonon", "stiffness_of_the_softest_long_wave_GPa"], "rows": ["3.9 | 2.23 THz at q = (0.5, 0, 0.5) | 29.7"]}, "path_PBEsol_strain_percent_and_stress_GPa": "0.0 0.0; 1.4 2.37; 2.4 4.15; 3.0 5.05; 3.5 5.9; 3.9 6.49", "path_RPBE_strain_percent_and_stress_GPa": "0.0 0.0; 1.4 2.11; 2.4 3.71; 3.0 4.5; 3.5 5.22; 3.9 5.64", "at_the_highest_stress_r2SCAN": {"space_group": "C2/m (12)", "stresses_xx_yy_zz_yz_xz_xy_GPa_tension_positive": [0.0, 0.0, 0.0, 0.0, 6.64, 0.0], "bonds_in_the_cell_with_their_lengths_unstrained_and_here_ang": ["2 Pt–Pt: 2.79 to 2.85", "4 Pt–Si: 2.47 to 2.48", "4 Pt–Si: 2.47 to 2.47", "2 Pt–Pt: 2.98 to 2.97", "2 Pt–Pt: 2.79 to 2.74"], "structure": {"cell_ang": [[-1.893, -2.971, 1.98], [1.893, -2.971, -1.98], [2.049, 2.971, 1.98]], "atoms_ang": ["Pt 0.078 -1.483 1.980", "Pt 1.971 -1.487 0.000", "Si 0.000 0.000 0.000"]}}, "run_times": ["r²SCAN relaxation of the crystal, in VASP (3 atoms): 499 s on 16 vCPUs (Intel Xeon).", "r²SCAN relaxations along the path, in VASP, 3 runs (3 atoms): 1,131 to 1,604 s each on 16 vCPUs (AMD EPYC, Intel Xeon).", "r²SCAN single point at the peak, and a trial of moments, in VASP (3 atoms): 748 s on 16 vCPUs (AMD EPYC).", "r²SCAN phonons and stiffness of the unstrained crystal, in VASP (24 atoms): 3,265 s on 32 vCPUs (AMD EPYC).", "r²SCAN phonons and stiffness of the strained crystal, in VASP (24 atoms): 5,262 s on 32 vCPUs (AMD EPYC).", "PBEsol relaxation of the crystal, in VASP (3 atoms): 87 s on 16 vCPUs (AMD EPYC).", "PBEsol relaxations along the path, in VASP, 2 runs (3 atoms): 171 to 1,328 s each on 16 vCPUs (AMD EPYC).", "RPBE relaxation of the crystal, in VASP (3 atoms): 82 s on 16 vCPUs (AMD EPYC).", "RPBE relaxations along the path, in VASP (3 atoms): 1,301 s on 16 vCPUs (AMD EPYC)."]}